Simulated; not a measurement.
{"formula": "TlLu2CuS4", "space_group": "Cmcm", "property": "orbital make-up of the electronic states", "method": {"name": "r²SCAN, with Löwdin's projections of the states", "program": "our DFT code", "known_error": "In our tests on 61 crystals, our DFT code and VASP agreed within 0.05 eV on a centre and 1 point on a share nine times in ten, but another choice of orbitals often changes a share by 10 to 60% of itself, and typically moves a centre by 0.1 eV, or by 0.3 for an early metal's d and 0.7 for a metal's p."}, "notes": ["Our DFT code projects the states on free atoms' orbitals, made orthogonal by Löwdin's method, and our own script averages over energy, so counts and shares are approximate.", "A shell's centre is the mean energy of the middle 80% of its filled states, over all its element's atoms, and its marks are the means around their 10% and 90% points. Its count includes its share of the bonds, so a formally empty shell has one too.", "Energies are from the valence-band top, and states are counted down to −12 eV, or −17 for Tl 6s, Tl 6p, Lu 5d and S 3p. A shell may have gaps between its marks, so its centre is a mean and needn't be a level. Weight in a distant band can pull a mark far out, and the centre too.", "The shares of the highest filled and the lowest empty state are means over any states that are degenerate with them. Those within 0.3 eV can differ, since a flatter band nearby can outweigh that state.", "The rest of the states lies in shells that aren't named, such as most elements' outer s, or in no orbital, as between the atoms. Most metals' empty p shells aren't projected on, so their neighbours' counts and shares take in part of that weight.", "The d shell of Lu is wide enough to take in part of the neighbours' states, so its weight in the filled states can be too high.", "r²SCAN puts Lu's filled 4f levels too high, so their centre is too shallow.", "These states are calculated without spin–orbit coupling, which would split Lu 4f and Tl 6p.", "The remaining notes are on the crystal's structure and ground state.", "r²SCAN puts Cu's and Ag's filled d levels too high, so such a compound's gap is typically 0.6 to 1.1 eV too narrow, and can close."], "values": {"filled_shells": {"Tl 6s": {"electrons_per_atom": 1.9, "centre_eV": -4.51, "lower_mark_eV": -6.4, "upper_mark_eV": -1.7}, "Tl 6p": {"electrons_per_atom": 0.9, "centre_eV": null, "lower_mark_eV": null, "upper_mark_eV": -1.8}, "Lu 5d": {"electrons_per_atom": 1.9, "centre_eV": null, "lower_mark_eV": null, "upper_mark_eV": -1.7}, "Lu 4f": {"electrons_per_atom": 14.0, "centre_eV": -5.09, "lower_mark_eV": -5.2, "upper_mark_eV": -5.0}, "Cu 3d": {"electrons_per_atom": 9.7, "centre_eV": -2.17, "lower_mark_eV": -4.0, "upper_mark_eV": -0.9}, "S 3p": {"electrons_per_atom": 4.8, "centre_eV": -3.42, "lower_mark_eV": -5.4, "upper_mark_eV": -1.3}}, "shares_within_0.3_eV_of_the_valence_band_top_percent": {"S 3p": 50, "Cu 3d": 35, "Tl 6s": 7, "Lu 5d": 4, "Tl 6p": 1, "the rest": 4}, "shares_within_0.3_eV_of_the_conduction_band_bottom_percent": {"Lu 5d": 76, "S 3p": 11, "Tl 6p": 3, "Cu 3d": 1, "the rest": 9}, "shares_of_the_highest_filled_state_percent": {"S 3p": 52, "Cu 3d": 31, "Tl 6s": 9, "Lu 5d": 3, "the rest": 4}, "shares_of_the_lowest_empty_state_percent": {"Lu 5d": 79, "S 3p": 6, "Tl 6p": 6, "Cu 3d": 1, "the rest": 8}}, "structure": {"cell": {"a": 3.881, "b": 13.325, "c": 13.58}, "sites": [["Tl", "4c", 0, 0.1081, 0.25], ["Lu", "8f", 0, 0.3663, 0.0629], ["Cu", "4c", 0, 0.8321, 0.25], ["S", "4a", 0, 0, 0], ["S", "4c", 0, 0.4275, 0.25], ["S", "8f", 0, 0.2616, 0.6071]], "relaxed_in": "r²SCAN", "starting_structure": "a guess, made by putting other elements into another crystal's structure, and relaxing or resizing it with learned potentials"}, "ground_state": {"method": "r²SCAN", "program": "our DFT code", "energy_above_hull_meV_per_atom": 0, "magnetic_order": "none"}, "notes_on_the_results": {"notes": ["Part of Tl 6p lies far down, among the s bands, which pull its lower mark down to −13.4 eV, and can pull its centre too, which comes out at −5.65 eV, so neither is given as a value.", "Part of Lu 5d lies far down, among the s bands, which pull its lower mark down to −13.1 eV, and can pull its centre too, which comes out at −4.88 eV, so neither is given as a value."]}, "run_times": {"this_property": ["Our DFT code, r²SCAN single point with density of states (16 atoms, 147 k-points, 900-point k-mesh for the density of states): 1.8 min on 16 vCPUs (Intel Xeon)."]}}